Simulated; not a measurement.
{"title": "Electromigration barriers: the Al antisite with a vacancy in Al3Nb", "crystal": {"formula": "Al3Nb", "structure": "D022", "space group": "I4/mmm (139)", "r²SCAN conventional cell's edges in Å, and its angles": [3.834, 3.834, 8.579, 90.0, 90.0, 90.0]}, "method": "Plane-wave PAW DFT in our DFT code, in a periodic cell of 108 sites, at the perfect crystal's lattice at 0 K, with no spin–orbit coupling or zero-point energy. The learned potential PET-MAD proposed the starting structures, and gives none of the values. Structures and vibrations are r²SCAN's, without spin, with 0.25 eV of Gaussian smearing and k-points about 0.24 Å⁻¹ apart. Energies are single points on an interpolated mesh that is three times as fine, extrapolated from 0.15 eV of smearing to none, each with a search for lower electronic and magnetic states at 0.39 Å⁻¹. PBEsol and RPBE take those structures, scaled to their own volumes of the crystal. The smooth cutoff's middle is 360 eV in r²SCAN and 360 eV in the others. Each energy is corrected to zero pressure, by r²SCAN's stress and bulk modulus. The vibrations of the saddle of hop 10 were run separately, in 8 minutes on an H100, and aren't among its listed runs.", "lab_check": "This method missed its lab check. The main method differed from the measured values of 12 energies of vacancies' formation and migration by 12% on average; 5 elements' activation energies of self-diffusion by 3% on average; 5 elements' diffusion coefficients at high temperatures by a factor of 6.9 on average (all too low); 7 tracers' activation energies in compounds by 27% on average (5 too high); and 4 tracers' diffusion coefficients in compounds by a factor of 110 on average (all too low). Those are in Al, Co, Cu, Mo, MoSi2, Ni2Si, Ni3Al, NiAl, TiAl and W, and we found no firm value for Ru, Rh or Ir. Only the compounds' tracers were outside our limits. Compounds were taken as exactly stoichiometric, though a slight excess of one element can move their energies by more than these misses.", "our_tests": "In r²SCAN, in five or six crystals of high symmetry, cells of over twice the size moved 24 single defects' formation energies by 2% on average (0.13 eV at most), and 10 vacancies' barriers by 2% (0.08 eV). One of those cells' 9 searches for an interstitial missed its lowest form, by 0.2 eV. Denser k-points moved such energies by under 1% on average, and prefactors by up to threefold. A second search, on another potential, repeated 20 of 20 defects' barriers, and VASP's single points differed on 13 by under 1% on average (0.04 eV at most). A search can still miss a lower form or route. ", "about": "As this defect travels it carries 1 Al atom with it and 2 Nb atoms the other way. A migration barrier is the highest saddle of the lowest route found on which the defect advances without end, over the lowest form that has the same atoms, which needn't lie on that route. How much it carries depends on its number too, so the activation energy adds its formation energy, with atoms taken from or given to the bulk. That is an effective energy at 300 °C, with the chemical potentials that the bulk's single defects set at the exact composition. Rates are from classical harmonic transition-state theory, with the forms in equilibrium with each other, and are poor for barriers under about 0.15 eV. All methods use r²SCAN's vibrations of all the free atoms, in which any mode under 1.0 THz counts as that, but for a saddle's unstable one. Diffusion is that of a walk on the listed hops. A hop with no prefactor of its own takes that of r²SCAN's limiting one, and a form with no vibrations of its own takes the entropy of r²SCAN's lowest. The walk's count of parallel paths can be threefold off. The temperatures stand for a working chip, an accelerated test and the hottest step in making its wiring, at zero pressure. The current's force isn't calculated here. Lengths are in Å, volumes in Å³, charges in e and moments in μB. Bader charges are rough, and are left out where the program found their basins unstable.", "search": {"about": "The potential tried hops of near atoms of either element into an empty site, and of two in a chain where one alone fell back. The defect had to stay within about 5 Å across, with at most three further misplaced atoms or empty sites. It sought no saddle over 7 eV. r²SCAN screened the likely hops by single points, and refined the lowest routes by climbing-image elastic bands.", "on the potential": {"forms": 78, "elastic bands": 247}, "in r²SCAN": {"single points": 55, "relaxations": 22, "elastic bands": 25}}, "effective formation energy of its lowest form, eV": {"r²SCAN": 4.61, "PBEsol": 4.26, "RPBE": 4.09, "spread": "0.52 eV, or 12% of their mean size"}, "binding energy of form 1 against its parts far apart (Nb vacancy and Al on Nb's site), in eV, positive if bound": {"r²SCAN": 0.15, "PBEsol": 0.13, "RPBE": 0.14}, "supercell": [[0.0, -11.5036, 0.0], [-11.5036, 0.0, 0.0], [5.7518, -5.7518, -12.8679]], "perfect crystal, in r²SCAN": {"Al": {"mean Bader charge": 0.19, "mean Bader volume": 14.07}, "Nb": {"mean Bader charge": -0.58, "mean Bader volume": 20.8}}, "forms, with energies over each method's lowest": [{"form": 1, "energy, eV": {"r²SCAN": 0.0, "PBEsol": 0.0, "RPBE": 0.0}, "in r²SCAN": {"parts": [{"part": "Nb vacancy", "neighbours": {"Al": "1 at 2.56, 3 at 2.58, 8 at 2.89"}, "neighbours in the perfect cell": {"Al": "4 at 2.71, 8 at 2.88"}, "neighbours' mean Bader charges": {"Al": 0.06}}, {"part": "Al on Nb's site", "neighbours": {"Al": "3 at 2.72, 1 at 2.75, 4 at 2.87, 4 at 2.91"}, "Bader charge": 0.17, "Bader volume": 15.4}], "the parts' distances from each other, from an antisite's lattice site": [5.07], "structure": {"elements, in order": "Al82Nb25", "positions": [[-3.9396, -11.3984, -4.3345], [-1.8823, -11.5039, -6.4496], [-3.8416, -9.5684, -6.4508], [0.0021, -11.5086, -4.2967], [1.9159, -11.5075, -6.4156], [0.0127, -9.5751, -6.4505], [-7.5829, -11.4051, -4.307], [-5.7696, -11.4964, -6.4512], [-7.6974, -9.5759, -6.4422], [-5.7527, -9.5856, -0.0721], [-3.8225, -9.5861, -2.1445], [-5.755, -7.6519, -2.1339], [-3.9329, -7.7551, -4.3068], [-1.9148, -7.6569, -6.4286], [-3.8306, -5.7504, -6.4155], [-1.9147, -9.5856, -0.0178], [-0.0022, -9.5886, -2.1344], [-1.9231, -7.6626, -2.1574], [-0.0048, -7.6617, -4.283], [1.9182, -7.6577, -6.4135], [0.0054, -5.7549, -6.4265], [-9.5887, -9.594, -0.0124], [-7.6862, -9.583, -2.1338], [-9.589, -7.6589, -2.147], [-7.5776, -7.7604, -4.2747], [-5.7622, -7.6406, -6.4421], [-7.6803, -5.7525, -6.4135], [-1.8887, -13.4494, -8.5901], [0.0177, -13.4394, -10.7228], [-1.8714, -11.5019, -10.7144], [-5.7442, -5.7495, -0.0125], [-3.8296, -5.7524, -2.157], [-5.7496, -3.8323, -2.1344], [-3.8295, -3.8365, -4.2967], [-1.9077, -3.845, -6.4434], [-3.8341, -13.4557, -6.4496], [1.9231, -13.4345, -8.58], [3.8277, -13.435, -10.716], [1.9181, -11.5003, -10.7333], [-1.9262, -5.7544, 0.0], [0.0009, -5.7507, -2.1389], [-1.9216, -3.8337, -2.1478], [-0.003, -3.8314, -4.2878], [1.9204, -3.8399, -6.4265], [0.0105, -13.4305, -6.4434], [-5.7582, -13.4281, -8.5522], [-3.8363, -13.4667, -10.7143], [-5.79, -11.5063, -10.7043], [-9.585, -5.7532, 0.021], [-7.6792, -5.7491, -2.147], [-9.5874, -3.8354, -2.1388], [-7.6763, -3.8297, -4.2831], [-5.7629, -3.8472, -6.4505], [-7.6811, -13.4233, -6.4287], [-1.91, -9.5798, -8.5523], [0.0132, -9.5737, -10.7165], [-1.9031, -7.6623, -10.716], [-5.7526, -1.92, -0.0178], [-3.8297, -1.91, -2.1686], [-5.7521, -11.5155, -2.1444], [1.9179, -9.5722, -8.5608], [3.8279, -9.5747, -10.7104], [1.9172, -7.6659, -10.7279], [-1.9178, -1.9168, -0.0059], [-0.0008, -1.913, -2.1479], [-1.9245, -11.5085, -2.1686], [-5.7627, -9.5755, -8.496], [-3.8318, -9.5481, -10.7042], [-5.7635, -7.6625, -10.7104], [-9.5838, -1.9084, 0.0001], [-7.6756, -1.9114, -2.1575], [-9.5857, -11.5085, -2.157], [-1.9037, -5.7578, -8.5799], [0.0093, -5.7521, -10.7317], [-1.8988, -15.3559, -10.7228], [1.9212, -5.7557, -8.5767], [3.8314, -5.7518, -10.7279], [1.9175, -15.3475, -10.7317], [-5.7657, -5.7524, -8.5608], [-3.8379, -5.7527, -10.7332], [-5.7644, -15.3514, -10.7165], [-3.8163, -11.5215, -8.5556], [0.0246, -11.5086, -8.5911], [3.8159, -11.5002, -8.5742], [-3.838, -7.6505, -8.5741], [-1.9256, -9.5897, -4.3136], [0.0105, -7.6596, -8.5827], [1.9114, -9.5789, -4.2776], [3.8252, -7.6596, -8.5672], [-7.6714, -7.6668, 0.0194], [-5.7591, -5.7458, -4.2776], [-3.8294, -3.8591, -8.5911], [-3.8367, -7.6772, -0.0159], [-1.9255, -5.7592, -4.2843], [0.0181, -3.8527, -8.5832], [0.0029, -7.6628, 0.0303], [1.9228, -5.7573, -4.2719], [3.8251, -3.845, -8.5828], [-7.6754, -3.8375, 0.0302], [-5.7484, -1.9087, -4.3137], [-3.8307, -3.8291, -0.0029], [-1.9337, -1.9008, -4.3229], [0.0059, -3.8406, 0.035], [1.9248, -1.9088, -4.2844], [-7.6611, 0.0021, -0.0159], [-3.8379, 0.0033, -0.0266], [-0.0055, -0.0039, -0.0029]]}}}, {"form": 2, "energy, eV": {"r²SCAN": 0.2, "PBEsol": 0.15, "RPBE": 0.16}, "in r²SCAN": {"parts": ["Nb vacancy", "Al on Nb's site"], "the parts' distances from each other, from an antisite's lattice site": [5.42]}}, {"form": 3, "energy, eV": {"r²SCAN": 0.29, "PBEsol": 0.27, "RPBE": 0.26}, "in r²SCAN": {"parts": ["Nb vacancy", "Al on Nb's site"], "the parts' distances from each other, from an antisite's lattice site": [3.83]}}, {"form": 4, "energy, eV": {"r²SCAN": 1.9, "PBEsol": 1.73, "RPBE": 1.69}, "in r²SCAN": {"parts": [{"part": "Al vacancy", "site's multiplicity and symmetry": "4, -4m2"}, "Al on Nb's site", "Al on Nb's site"], "the parts' distances from each other, from an antisite's lattice site": [2.88, 2.88, 3.83]}}, {"form": 5, "energy, eV": {"r²SCAN": 2.03, "PBEsol": 1.88, "RPBE": 1.84}, "in r²SCAN": {"parts": [{"part": "Al vacancy", "site's multiplicity and symmetry": "4, -4m2"}, "Al on Nb's site", "Al on Nb's site"], "the parts' distances from each other, from an antisite's lattice site": [2.88, 2.88, 5.07]}}, {"form": 6, "energy, eV": {"r²SCAN": 2.23, "PBEsol": 2.07, "RPBE": 2.02}, "in r²SCAN": {"parts": [{"part": "Al vacancy", "site's multiplicity and symmetry": "4, -4m2"}, "Al on Nb's site", "Al on Nb's site"], "the parts' distances from each other, from an antisite's lattice site": [2.88, 4.79, 3.83]}}, {"form": 7, "energy, eV": {"r²SCAN": 2.68, "PBEsol": 2.46, "RPBE": 2.39}, "in r²SCAN": {"parts": [{"part": "Al vacancy", "site's multiplicity and symmetry": "4, -4m2"}, "Al on Nb's site", "Al on Nb's site"], "the parts' distances from each other, from an antisite's lattice site": [4.79, 4.79, 3.83]}}, {"form": 8, "energy, eV": {"r²SCAN": 3.26, "PBEsol": 3.11, "RPBE": 3.03}, "in r²SCAN": {"parts": ["Nb vacancy", "Al on Nb's site", "Al on Nb's site", {"part": "Nb on Al's site", "site's multiplicity and symmetry": "2, 4/mmm"}], "the parts' distances from each other, from an antisite's lattice site": [5.42, 3.83, 2.71, 3.83, 2.71, 2.71]}}, {"form": 9, "energy, eV": {"r²SCAN": 3.32, "PBEsol": 3.21, "RPBE": 3.13}, "in r²SCAN": {"parts": ["Nb vacancy", "Al on Nb's site", "Al on Nb's site", {"part": "Nb on Al's site", "site's multiplicity and symmetry": "2, 4/mmm"}], "the parts' distances from each other, from an antisite's lattice site": [3.83, 3.83, 2.71, 5.42, 2.71, 2.71]}}, {"form": 10, "energy, eV": {"r²SCAN": 3.75, "PBEsol": 3.49, "RPBE": 3.33}, "in r²SCAN": {"parts": ["Nb vacancy", "Al on Nb's site", "Al on Nb's site", {"part": "Nb on Al's site", "site's multiplicity and symmetry": "4, -4m2"}], "the parts' distances from each other, from an antisite's lattice site": [5.07, 5.07, 2.88, 3.83, 2.88, 4.79]}}, {"form": 11, "energy, eV": {"r²SCAN": 3.78, "PBEsol": 3.51, "RPBE": 3.37}, "in r²SCAN": {"parts": ["Nb vacancy", "Al on Nb's site", "Al on Nb's site", {"part": "Nb on Al's site", "site's multiplicity and symmetry": "4, -4m2"}], "the parts' distances from each other, from an antisite's lattice site": [5.07, 3.83, 2.88, 5.07, 2.88, 2.88]}}, {"form": 12, "energy, eV": {"r²SCAN": 4.07, "PBEsol": 3.78, "RPBE": 3.61}, "in r²SCAN": {"parts": ["Nb vacancy", "Al on Nb's site", "Al on Nb's site", {"part": "Nb on Al's site", "site's multiplicity and symmetry": "4, -4m2"}], "the parts' distances from each other, from an antisite's lattice site": [3.83, 5.07, 4.79, 5.07, 4.79, 2.88]}}, {"form": 13, "energy, eV": {"r²SCAN": 4.5, "PBEsol": 4.21, "RPBE": 4.01}, "in r²SCAN": {"parts": ["Nb vacancy", "Al on Nb's site", "Al on Nb's site", {"part": "Nb on Al's site", "site's multiplicity and symmetry": "4, -4m2"}], "the parts' distances from each other, from an antisite's lattice site": [5.07, 5.07, 2.88, 3.83, 4.79, 4.79]}}, {"form": 14, "energy, eV": {"r²SCAN": 4.57, "PBEsol": 4.26, "RPBE": 4.13}, "in r²SCAN": {"parts": [{"part": "Al vacancy", "site's multiplicity and symmetry": "4, -4m2"}, "Al on Nb's site", "Al on Nb's site", "Al on Nb's site", {"part": "Nb on Al's site", "site's multiplicity and symmetry": "4, -4m2"}], "the parts' distances from each other, from an antisite's lattice site": [4.79, 2.88, 2.88, 2.71, 5.07, 3.83, 2.88, 5.07, 2.88, 2.88], "other atoms far off any site, with that distance": [["Nb", 0.98]]}}, {"form": 15, "energy, eV": {"r²SCAN": 4.61, "PBEsol": 4.26, "RPBE": 4.12}, "in r²SCAN": {"parts": [{"part": "Al vacancy", "site's multiplicity and symmetry": "4, -4m2"}, "Al on Nb's site", "Al on Nb's site", "Al on Nb's site", {"part": "Nb on Al's site", "site's multiplicity and symmetry": "4, -4m2"}], "the parts' distances from each other, from an antisite's lattice site": [2.88, 2.88, 2.88, 2.71, 5.07, 5.07, 2.88, 3.83, 2.88, 4.79], "other atoms far off any site, with that distance": [["Nb", 0.96]]}}, {"form": 16, "energy, eV": {"r²SCAN": 4.69, "PBEsol": 4.47, "RPBE": 4.37}, "in r²SCAN": {"parts": [{"part": "Al vacancy", "site's multiplicity and symmetry": "4, -4m2"}, "Al on Nb's site", "Al on Nb's site", "Al on Nb's site", {"part": "Nb on Al's site", "site's multiplicity and symmetry": "2, 4/mmm"}], "the parts' distances from each other, from an antisite's lattice site": [4.79, 2.88, 2.88, 2.88, 5.42, 3.83, 2.71, 3.83, 2.71, 2.71]}}, {"form": 17, "energy, eV": {"r²SCAN": 5.01, "PBEsol": 4.61, "RPBE": 4.45}, "in r²SCAN": {"parts": [{"part": "Al vacancy", "site's multiplicity and symmetry": "4, -4m2"}, "Al on Nb's site", "Al on Nb's site", "Al on Nb's site", {"part": "Nb on Al's site", "site's multiplicity and symmetry": "4, -4m2"}], "the parts' distances from each other, from an antisite's lattice site": [2.88, 4.79, 2.88, 3.83, 5.07, 5.07, 2.88, 3.83, 2.88, 4.79]}}, {"form": 18, "energy, eV": {"r²SCAN": 5.32, "PBEsol": 4.93, "RPBE": 4.75}, "in r²SCAN": {"parts": [{"part": "Al vacancy", "site's multiplicity and symmetry": "4, -4m2"}, "Al on Nb's site", "Al on Nb's site", "Al on Nb's site", {"part": "Nb on Al's site", "site's multiplicity and symmetry": "4, -4m2"}], "the parts' distances from each other, from an antisite's lattice site": [4.79, 2.88, 4.79, 2.71, 5.07, 3.83, 2.88, 5.07, 2.88, 4.79], "other atoms far off any site, with that distance": [["Nb", 0.64]]}}, {"form": 19, "energy, eV": {"r²SCAN": 5.45, "PBEsol": 5.01, "RPBE": 4.83}, "in r²SCAN": {"parts": [{"part": "Al vacancy", "site's multiplicity and symmetry": "4, -4m2"}, "Al on Nb's site", "Al on Nb's site", "Al on Nb's site", {"part": "Nb on Al's site", "site's multiplicity and symmetry": "4, -4m2"}], "the parts' distances from each other, from an antisite's lattice site": [2.88, 2.88, 2.88, 3.83, 5.07, 5.07, 2.88, 3.83, 4.79, 4.79]}}, {"form": 20, "energy, eV": {"r²SCAN": 5.49, "PBEsol": 5.1, "RPBE": 4.91}, "in r²SCAN": {"parts": [{"part": "Al vacancy", "site's multiplicity and symmetry": "4, -4m2"}, "Al on Nb's site", "Al on Nb's site", "Al on Nb's site", {"part": "Nb on Al's site", "site's multiplicity and symmetry": "4, -4m2"}], "the parts' distances from each other, from an antisite's lattice site": [4.79, 2.88, 2.88, 2.71, 5.07, 3.83, 4.79, 5.07, 2.88, 4.79], "other atoms far off any site, with that distance": [["Nb", 0.61]]}}], "hops, with energies likewise": [{"hop": 1, "from form": 4, "to form": 3, "moves": ["Al goes 2.62 Å along about ⟨201⟩, from Nb's site to Al's site"], "saddle, eV": {"r²SCAN": 2.12, "PBEsol": 1.89, "RPBE": 1.82}}, {"hop": 2, "from form": 3, "to form": 6, "moves": ["Al goes 2.87 Å along about ⟨021⟩, from Al's site to Nb's site"], "saddle, eV": {"r²SCAN": 2.62, "PBEsol": 2.39, "RPBE": 2.3}}, {"hop": 3, "from form": 6, "to form": 4, "moves": ["Al goes 2.52 Å along about ⟨110⟩, from Al's site to Al's site"], "saddle, eV": {"r²SCAN": 2.8, "PBEsol": 2.55, "RPBE": 2.49}}, {"hop": 4, "from form": 3, "to form": 7, "moves": ["Al goes 2.68 Å along about ⟨02-1⟩, from Al's site to Al's site", "Al goes 2.4 Å along about ⟨110⟩, from Al's site to Nb's site"], "saddle, eV": {"r²SCAN": 2.83, "PBEsol": 2.6, "RPBE": 2.51}, "note": "To within 0.15 Å, its saddle is also that of this hop in another orientation, and they share its rate in the diffusion."}, {"hop": 5, "from form": 7, "to form": 6, "moves": ["Al goes 2.33 Å along about ⟨1-10⟩, from Al's site to Al's site"], "saddle, eV": {"r²SCAN": 2.93, "PBEsol": 2.66, "RPBE": 2.58}}, {"hop": 6, "from form": 5, "to form": 5, "moves": ["Al goes 2.7 Å along about ⟨110⟩, from Al's site to Al's site"], "saddle, eV": {"r²SCAN": 3.09, "PBEsol": 2.85, "RPBE": 2.78}}, {"hop": 7, "from form": 8, "to form": 3, "moves": ["Nb goes 2.49 Å along about ⟨110⟩, from Al's site to Nb's site", "Al goes 2.41 Å along about ⟨110⟩, from Nb's site to Al's site"], "saddle, eV": {"r²SCAN": 3.79, "PBEsol": 3.5, "RPBE": 3.38}}, {"hop": 8, "from form": 9, "to form": 2, "moves": ["Nb goes 2.48 Å along about ⟨1-10⟩, from Al's site to Nb's site", "Al goes 2.35 Å along about ⟨110⟩, from Nb's site to Al's site", "Al swings aside and back"], "saddle, eV": {"r²SCAN": 4.19, "PBEsol": 3.98, "RPBE": 3.86}, "note": "To within 0.15 Å, its saddle is also that of this hop in another orientation, and they share its rate in the diffusion."}, {"hop": 9, "from form": 15, "to form": 14, "moves": ["Nb goes 0.78 Å along about ⟨110⟩"], "saddle, eV": {"r²SCAN": 4.61, "PBEsol": 4.26, "RPBE": 4.13}}, {"hop": 10, "from form": 16, "to form": 8, "moves": ["Al goes 2.88 Å along about ⟨021⟩, from Nb's site to Al's site"], "saddle, eV": {"r²SCAN": 4.82, "PBEsol": 4.47, "RPBE": 4.34}, "r²SCAN Vineyard prefactor from form 1, THz": 510.0}, {"hop": 11, "from form": 16, "to form": 9, "moves": ["Al goes 2.93 Å along about ⟨02-1⟩, from Nb's site to Al's site"], "saddle, eV": {"r²SCAN": 4.88, "PBEsol": 4.53, "RPBE": 4.39}, "r²SCAN Vineyard prefactor from form 1, THz": 590.0}, {"hop": 12, "from form": 11, "to form": 5, "moves": ["Nb goes 2.89 Å along about ⟨02-1⟩, from Al's site to Nb's site"], "saddle, eV": {"r²SCAN": 5.26, "PBEsol": 4.96, "RPBE": 4.77}}, {"hop": 13, "from form": 20, "to form": 18, "moves": ["Nb goes 1.52 Å along about ⟨1-10⟩"], "saddle, eV": {"r²SCAN": 5.51, "PBEsol": 5.1, "RPBE": 4.92}}, {"hop": 14, "from form": 13, "to form": 19, "moves": ["Al goes 2.57 Å along about ⟨02-1⟩, from Al's site to Nb's site"], "saddle, eV": {"r²SCAN": 5.62, "PBEsol": 5.13, "RPBE": 4.92}}, {"hop": 15, "from form": 14, "to form": 11, "moves": ["Al goes 2.98 Å along about ⟨021⟩, from Nb's site to Al's site", "Nb goes 0.9 Å along about ⟨1-10⟩, from off the sites to Al's site"], "saddle, eV": {"r²SCAN": 5.66, "PBEsol": 5.18, "RPBE": 5.0}}, {"hop": 16, "from form": 12, "to form": 18, "moves": ["Al goes 2.71 Å, from Al's site to Nb's site", "Nb goes 1.87 Å along about ⟨1-10⟩, from Al's site to Al's site"], "saddle, eV": {"r²SCAN": 5.62, "PBEsol": 5.18, "RPBE": 4.97}}, {"hop": 17, "from form": 10, "to form": 15, "moves": ["Al goes 3.04 Å along about ⟨021⟩, from Al's site to Nb's site"], "saddle, eV": {"r²SCAN": 5.63, "PBEsol": 5.17, "RPBE": 4.97}}, {"hop": 18, "from form": 17, "to form": 15, "moves": ["Al goes 2.52 Å along about ⟨1-10⟩, from Al's site to Al's site"], "saddle, eV": {"r²SCAN": 5.68, "PBEsol": 5.23, "RPBE": 5.05}}, {"hop": 19, "from form": 19, "to form": 12, "moves": ["Al goes 2.86 Å along about ⟨20-1⟩, from Nb's site to Al's site"], "saddle, eV": {"r²SCAN": 5.82, "PBEsol": 5.29, "RPBE": 5.07}}, {"hop": 20, "from form": 6, "to form": 10, "moves": ["Nb goes 2.93 Å along about ⟨20-1⟩, from Nb's site to Al's site"], "saddle, eV": {"r²SCAN": 5.86, "PBEsol": 5.52, "RPBE": 5.3}, "r²SCAN Vineyard prefactor from form 1, THz": 1100.0}, {"hop": 21, "from form": 18, "to form": 17, "moves": ["Al goes 2.4 Å along about ⟨110⟩, from Al's site to Al's site"], "saddle, eV": {"r²SCAN": 5.83, "PBEsol": 5.36, "RPBE": 5.17}}, {"hop": 22, "from form": 7, "to form": 13, "moves": ["Nb goes 2.79 Å along about ⟨021⟩, from Nb's site to Al's site"], "saddle, eV": {"r²SCAN": 6.02, "PBEsol": 5.65, "RPBE": 5.43}}], "directions": {"in the basal plane": {"the hops in one period of r²SCAN's route, each in some orientation and sense": [11, 8, 8, 11, 10, 7, 1, 1, 7, 10], "limiting hop": {"r²SCAN": 11, "PBEsol": 11, "RPBE": 11}, "migration barrier, eV": {"r²SCAN": 4.88, "PBEsol": 4.53, "RPBE": 4.39, "spread": "0.49 eV, or 11% of their mean size"}, "form 1 isn't on this route, whose barrier from its own lowest form is, in eV": {"r²SCAN": 4.69, "PBEsol": 4.38, "RPBE": 4.23}, "activation energy, with its formation, eV": {"r²SCAN": 9.5, "PBEsol": 8.79, "RPBE": 8.48, "spread": "1.02 eV, or 11% of their mean size"}, "r²SCAN migration volume": 6.4, "rates": {"r²SCAN unstable mode, i THz": 2.9, "r²SCAN Vineyard prefactor from form 1, in the fixed cell, THz": 590.0, "prefactor with thermal expansion, as used, THz": 3800.0, "log10 of the passages over one such saddle each way, per second, over the number of defects in the lowest form": {"100 °C": {"r²SCAN": -50.4, "PBEsol": -45.6, "RPBE": -43.7, "spread": 6.7}, "300 °C": {"r²SCAN": -27.4, "PBEsol": -24.3, "RPBE": -23.0, "spread": 4.4}, "400 °C": {"r²SCAN": -21.0, "PBEsol": -18.3, "RPBE": -17.3, "spread": 3.7}}}, "log10 of the defect's own diffusion coefficient at 300 °C, in cm²/s": {"r²SCAN": -42.9, "PBEsol": -39.8, "RPBE": -38.6}, "limiting saddle, in r²SCAN": {"moving atoms": [{"element": "Al", "off the straight line": 0.13, "neighbours": {"Al": "1 at 2.53, 1 at 2.57, 1 at 2.63, 1 at 2.78, 1 at 2.95, 1 at 2.99, 1 at 3.17", "Nb": "1 at 2.58"}}], "structure": {"elements, in order": "Al82Nb25", "positions": [[-3.8566, -11.5769, -4.4647], [-1.7901, -11.5196, -6.3988], [-3.8786, -9.6303, -6.4318], [0.0283, -11.4948, -4.2874], [1.9328, -11.4684, -6.3811], [0.0236, -9.5233, -6.3789], [-7.6958, -11.5033, -4.2415], [-5.8797, -11.5654, -6.3984], [-7.6605, -9.5717, -6.4344], [-5.7421, -9.6088, -0.0062], [-3.8409, -9.6154, -2.1694], [-5.7401, -7.6662, -2.1445], [-3.8382, -7.6857, -4.3179], [-1.945, -7.707, -6.4605], [-3.838, -5.747, -6.4685], [-1.9264, -9.589, -0.0014], [0.0065, -9.5829, -2.1188], [-1.9323, -7.6709, -2.1502], [-0.0222, -7.6674, -4.2718], [1.9378, -7.6556, -6.4057], [-0.0291, -5.7933, -6.4302], [-9.5811, -9.5644, 0.0881], [-7.6724, -9.5798, -2.1125], [-9.5831, -7.6664, -2.1028], [-7.6518, -7.6693, -4.2735], [-5.7463, -7.6842, -6.4538], [-7.6319, -5.7554, -6.439], [0.1529, -11.2336, -8.6018], [0.1033, -13.4619, -10.7773], [-1.8467, -11.4221, -10.7669], [-5.729, -5.7317, -0.0011], [-3.8341, -5.7323, -2.1809], [-5.7415, -3.8259, -2.1786], [-3.8367, -3.767, -4.4216], [-1.8938, -3.7818, -6.4989], [-3.7612, -14.9718, -8.4925], [1.7992, -13.4335, -8.5828], [3.7517, -13.4365, -10.7161], [1.9362, -11.455, -10.7855], [-1.9217, -5.7488, -0.0158], [-0.0056, -5.7581, -2.1375], [-1.9228, -3.8224, -2.1785], [0.0072, -3.8589, -4.2937], [1.9148, -3.9171, -6.4228], [0.0671, -13.4802, -6.4099], [-5.9757, -13.4432, -8.6005], [-3.8307, -13.2986, -10.5967], [-5.8324, -11.5043, -10.7104], [-9.6037, -5.7443, 0.0739], [-7.6661, -5.754, -2.1314], [-9.5963, -3.8475, -2.1344], [-7.6901, -3.8497, -4.2897], [-5.7514, -3.7385, -6.4632], [-7.749, -13.4548, -6.4455], [-2.0726, -9.7746, -8.5798], [0.0386, -9.5071, -10.7961], [-1.9344, -7.7007, -10.6928], [-5.7593, -1.9092, -0.0363], [-3.8314, -1.9161, -2.202], [-5.7488, -11.5169, -2.1607], [1.988, -9.4792, -8.5744], [3.8372, -9.5624, -10.7304], [1.9438, -7.6592, -10.7562], [-1.9031, -1.9125, -0.0335], [0.0061, -1.9166, -2.1553], [-1.9171, -11.5125, -2.1663], [-5.6958, -9.7233, -8.5739], [-3.8802, -9.5878, -10.7389], [-5.7551, -7.6742, -10.6993], [-9.5925, -1.9245, 0.023], [-7.6802, -1.9222, -2.1441], [-9.5896, -11.4934, -2.1106], [-1.9582, -5.7783, -8.5642], [-0.003, -5.8067, -10.7301], [-1.8632, -15.3518, -10.6482], [1.9222, -5.8455, -8.5753], [3.8519, -5.7695, -10.7196], [1.9208, -15.4189, -10.7423], [-5.7113, -5.7043, -8.5598], [-3.8362, -5.7649, -10.6805], [-5.7818, -15.3089, -10.6732], [-3.8658, -12.2757, -7.8303], [3.6991, -11.4881, -8.5871], [-5.7623, -9.6042, -4.2804], [-3.845, -7.7244, -8.574], [-1.924, -9.6217, -4.3206], [-0.0274, -7.7473, -8.5787], [1.9227, -9.5662, -4.2487], [3.8718, -7.6768, -8.5785], [-7.6553, -7.6557, 0.0985], [-5.7394, -5.7402, -4.3076], [-1.6144, -1.69, -8.6799], [-3.8447, -7.6677, -0.0099], [-1.9402, -5.7418, -4.319], [0.0741, -3.9916, -8.5878], [-0.0027, -7.6683, 0.0509], [1.9173, -5.7805, -4.2536], [3.7352, -3.8807, -8.5848], [-7.6703, -3.8458, 0.0163], [-5.8138, -1.9275, -4.2878], [-3.8226, -3.815, -0.0416], [-1.8676, -1.912, -4.3308], [-0.0123, -3.8347, -0.0137], [1.9046, -1.922, -4.2916], [-7.6853, 0.011, 0.0366], [-3.8265, -0.0206, -0.0359], [0.0129, 0.0187, 0.0264]]}}}, "along c": {"the hops in one period of r²SCAN's route, each in some orientation and sense": [20, 17, 9, 15, 12, 6, 12, 15, 9, 17, 20, 3, 1, 2], "limiting hop": {"r²SCAN": 20, "PBEsol": 20, "RPBE": 20}, "migration barrier, eV": {"r²SCAN": 5.86, "PBEsol": 5.52, "RPBE": 5.3, "spread": "0.57 eV, or 10% of their mean size"}, "form 1 isn't on this route, whose barrier from its own lowest form is, in eV": {"r²SCAN": 5.57, "PBEsol": 5.24, "RPBE": 5.03}, "activation energy, with its formation, eV": {"r²SCAN": 10.47, "PBEsol": 9.77, "RPBE": 9.38, "spread": "1.09 eV, or 11% of their mean size"}, "r²SCAN migration volume": 5.9, "rates": {"r²SCAN unstable mode, i THz": 3.5, "r²SCAN Vineyard prefactor from form 1, in the fixed cell, THz": 1100.0, "prefactor with thermal expansion, as used, THz": 6200.0, "log10 of the passages over one such saddle each way, per second, over the number of defects in the lowest form": {"100 °C": {"r²SCAN": -63.4, "PBEsol": -58.7, "RPBE": -55.7, "spread": 7.7}, "300 °C": {"r²SCAN": -35.7, "PBEsol": -32.7, "RPBE": -30.8, "spread": 4.9}, "400 °C": {"r²SCAN": -28.1, "PBEsol": -25.5, "RPBE": -23.9, "spread": 4.2}}}, "log10 of the defect's own diffusion coefficient at 300 °C, in cm²/s": {"r²SCAN": -50.8, "PBEsol": -47.7, "RPBE": -45.8}, "limiting saddle, in r²SCAN": {"moving atoms": [{"element": "Nb", "off the straight line": 0.02, "neighbours": {"Al": "1 at 2.56, 1 at 2.58, 1 at 2.59, 1 at 2.63, 1 at 2.91, 1 at 3.06"}}], "structure": {"elements, in order": "Al82Nb25", "positions": [[-3.6946, -11.341, -4.3777], [-1.9937, -11.7239, -6.6037], [-3.7995, -9.5195, -6.4342], [0.0916, -11.6066, -4.2712], [1.8198, -11.4179, -6.4122], [-0.0775, -11.4343, -8.5176], [-7.6589, -11.514, -4.3101], [-5.7516, -11.4804, -6.4392], [-7.6882, -9.5739, -6.439], [-5.751, -9.5929, -0.02], [-3.8732, -9.5824, -2.1438], [-5.7535, -7.6553, -2.1422], [-3.731, -7.7766, -4.3054], [-1.9619, -7.4561, -6.5454], [-3.8976, -5.7191, -6.4193], [-1.9143, -9.5786, -0.0878], [0.024, -9.5853, -2.1958], [-1.9119, -7.6321, -2.138], [0.0658, -7.5968, -4.2342], [1.7772, -7.7907, -6.3974], [0.0505, -5.7307, -6.4134], [-9.5792, -9.5913, -0.018], [-7.6567, -9.5903, -2.1367], [-9.5542, -7.6529, -2.1345], [-7.6654, -7.6659, -4.2938], [-5.7549, -7.6669, -6.4234], [-7.7075, -5.8103, -6.4226], [-1.8962, -13.4907, -8.6026], [0.0138, -13.4758, -10.7032], [-1.903, -11.4846, -10.6584], [-5.7418, -5.7525, 0.047], [-3.8476, -5.7547, -2.1459], [-5.7351, -3.8359, -2.1319], [-3.8384, -3.8388, -4.2789], [-1.9127, -3.8752, -6.4724], [-3.8819, -13.5336, -6.4535], [1.8879, -13.4086, -8.5716], [3.8283, -13.4318, -10.7049], [1.9334, -11.5009, -10.7016], [-1.923, -5.748, 0.0127], [0.0233, -5.7311, -2.1318], [-1.9227, -3.8361, -2.1358], [0.0132, -3.8431, -4.2848], [1.9632, -3.8554, -6.4384], [0.0419, -13.5049, -6.4609], [-5.7725, -13.4354, -8.5727], [-3.8267, -13.4776, -10.7148], [-5.7788, -11.4874, -10.709], [-9.5862, -5.7469, 0.0419], [-7.652, -5.7436, -2.1185], [-9.566, -3.8389, -2.1273], [-7.6306, -3.8336, -4.2806], [-5.8155, -3.8576, -6.4381], [-7.694, -13.3923, -6.4551], [-1.9325, -9.5231, -8.3884], [-0.0083, -9.5218, -10.6798], [-1.9275, -7.6528, -10.6981], [-5.7463, -1.9085, -0.0013], [-3.8434, -1.9007, -2.1721], [-5.7452, -11.5075, -2.1703], [1.8884, -9.5741, -8.5632], [3.8255, -9.5678, -10.6947], [1.9226, -7.655, -10.7148], [-1.9208, -1.9227, -0.0104], [0.0188, -1.9369, -2.1507], [-1.9093, -11.5285, -2.1702], [-5.7367, -9.5754, -8.5591], [-3.8434, -9.5255, -10.6937], [-5.7772, -7.6546, -10.7248], [-9.5912, -1.9108, 0.0048], [-7.6508, -1.9227, -2.1426], [-9.5544, -11.5137, -2.1536], [-1.9315, -5.7324, -8.6395], [0.004, -5.7556, -10.7471], [-1.9136, -15.3679, -10.7345], [1.9281, -5.7755, -8.5667], [3.8268, -5.7532, -10.7435], [1.9363, -15.3592, -10.729], [-5.7971, -5.7516, -8.5866], [-3.8553, -5.7449, -10.758], [-5.7808, -15.348, -10.7346], [-3.7944, -11.5377, -8.6321], [3.8286, -11.4883, -8.5716], [-5.7619, -9.5767, -4.2875], [-3.8817, -7.5966, -8.6078], [-1.067, -9.6294, -5.4537], [-0.0204, -7.6217, -8.558], [1.9618, -9.5936, -4.2471], [3.8215, -7.6697, -8.5783], [-7.66, -7.6582, 0.0558], [-5.7439, -5.7656, -4.2651], [-3.8696, -3.8734, -8.5974], [-3.831, -7.6718, 0.0025], [-1.9183, -5.7462, -4.275], [0.0293, -3.8938, -8.5985], [0.0035, -7.6669, -0.0027], [1.9522, -5.7266, -4.2567], [3.8217, -3.8487, -8.5922], [-7.6644, -3.8392, 0.0735], [-5.7183, -1.8937, -4.3172], [-3.844, -3.8299, 0.024], [-1.9122, -1.9215, -4.3401], [0.0002, -3.8327, 0.0169], [1.9507, -1.9605, -4.3012], [-7.668, -0.0086, -0.0103], [-3.8188, 0.0053, -0.0451], [-0.017, 0.0098, -0.0574]]}}}}, "for reference, copper's vacancy, calculated alike": {"migration barrier, eV": {"r²SCAN": 0.81, "PBEsol": 0.82, "RPBE": 0.69}, "activation energy, with its formation, eV": {"r²SCAN": 1.96, "PBEsol": 2.07, "RPBE": 1.68}}, "run_times": ["r²SCAN relaxation of the crystal, and its stresses in each functional, in our DFT code (4 atoms): 45 s on 16 vCPUs (AMD EPYC).", "r²SCAN relaxation in our DFT code, 15 runs (107 to 108 atoms): 7 to 72 s each on 16 vCPUs (AMD EPYC, Intel Xeon).", "r²SCAN single point, with a search for lower electronic states, in our DFT code (108 atoms): 205 s on 16 vCPUs (AMD EPYC).", "PBEsol single point, with a search for lower electronic states, in our DFT code, 43 runs (107 to 108 atoms): 11 to 19 s each on one H200.", "RPBE single point, with a search for lower electronic states, in our DFT code, 43 runs (107 to 108 atoms): 11 to 21 s each on one H200.", "r²SCAN vibrations in our DFT code, 5 runs (107 to 108 atoms): 10 to 379 s each on one H200.", "search for forms and paths on a learned potential (107 atoms): 2,292 s on 16 vCPUs (AMD EPYC).", "r²SCAN single points on proposed structures in our DFT code, 10 runs (107 atoms): 25 to 150 s each on 16 vCPUs (AMD EPYC).", "r²SCAN climbing-image elastic band in our DFT code, 24 runs (107 atoms): 15 to 33 s each on one H200.", "r²SCAN climbing-image elastic band in our DFT code (107 atoms): 27 s on one H100.", "r²SCAN relaxation in our DFT code, 8 runs (107 atoms): 8 to 13 s each on one H200.", "r²SCAN single point, with a search for lower electronic states, in our DFT code, 41 runs (107 atoms): 14 to 29 s each on one H200.", "r²SCAN single point, with a search for lower electronic states, in our DFT code (107 atoms): 21 s on one H100."]}